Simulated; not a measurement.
{"reaction": "SiI2(CH3)(N(CH3)2) + HI → SiI3N(CH3)2 + CH4", "what": "Protolysis in the gas: the I of HI takes the place of CH3 on Si, and that leaves with its H.", "about": "One reaction of two uncharged molecules in the gas. The first is a precursor for atomic layer or chemical vapour deposition, a fragment of one or the product of its earlier exchanges, and the other a co-reactant, etchant, by-product or radical that it may meet. Such reactions run where doses overlap, and are only analogues of those on a surface. The reaction was listed by rule, so the same pair may react faster in another way, and its molecules may never have been made. Each is taken as a monomer, though some, such as BH3 and many of Al's, dimerise. Formulas show which atoms are joined, and no multiple bonds.", "method": {"program": "PySCF 2.15.1, in Gaussian basis sets with density fitting. Elements beyond Kr have scalar-relativistic core potentials, and lighter ones no relativity.", "search": "The learned potential OrbMol-v2 searched each molecule's shapes, conformers and spins. It sought the path from random guesses with the bonds half made, and by drawing the free molecules together, and followed each saddle down on both sides. Isomers of one complex are taken to interconvert freely.", "structures": "The lowest few forms of each molecule and the lowest path's saddles were relaxed in ωB97X-D3(BJ), in def2-TZVP with def2-SVP on C and H. So were that path's intermediates, and the reactants' complex and the deepest one where the potential binds them by over 34 kJ/mol, in one whole spin. That functional also gave the harmonic vibrations (by finite differences), the dipoles, the Mayer bond orders and the Hirshfeld charges, whose free atoms are spherical, spin-restricted Hartree–Fock ones.", "energies": "Single points on those structures in def2-TZVPD, with no counterpoise correction. ωB97M-V is the main method, and each molecule has the spin that is lowest in it. Open shells are unrestricted, and so is a singlet saddle, pair's complex or molecule with a partly filled d shell, where ωB97X-D3(BJ) finds that lower. Those states were tested for stability only in that functional, from which the others start. The d⁰ molecules of Cr, Ru and Os were tested too, unless a doubt says otherwise, but are taken as open shells only where all four functionals prefer that by 8 kJ/mol or more, since exact exchange favours it. Other singlet molecules are restricted and untested. r²SCAN has no exact exchange, and usually puts barriers too low. Spin–orbit coupling is left out, but for the levels of free O, OH and halogen atoms, which are from separate first-order PBE0 runs in our DFT code.", "CCSD(T)": "On restricted Hartree–Fock orbitals with a frozen core, in def2-TZVPP, plus MP2's change on going to def2-QZVPP. It isn't extrapolated to a complete basis. Transition metals' outer s and p shells, and the d shells of Ga to Br and In to I, are correlated in these valence bases with no counterpoise correction, which overbinds their saddles and complexes (by up to 26 kJ/mol, or 39%, in a few tests in MP2).", "thermal_terms": "Ideal gases at 1 bar, of rigid rotors with unscaled harmonic vibrations, each in one conformer. The entropy of modes under about 100 cm⁻¹ is damped by Grimme's formula. All the methods share these terms.", "rates": "Transition-state theory from the free reactants over each saddle, with Eckart's tunnelling. That is in series with their meeting, as hard spheres 5 Å across, and with the products' parting, by detailed balance with such a meeting (or for a single product, with its falling apart at kT/h). They're forward rates, in the limit of high pressure, with any complex in a steady state. An error of 10 kJ/mol changes one eightfold at 300 °C. The shared entropies' error can be tenfold too, and isn't in the spread."}, "known_errors": ["Against measurements on small molecules, ωB97M-V missed three of our five marks. Its reaction enthalpies are off by 7 kJ/mol on average (8%) in 27 cases with no transition metal, which passed, and by 20 (24%) in 14 with one, which missed. Its 16 rates of abstraction are off threefold on average, which passed. Its 12 other rates are off twentyfold, and their changes between like cases by 106%, which missed. The worst are its only two of transition metals: Ti(NMe2)4 with NH3 is ten million times too slow, for no known reason, and Fe(CO)4 with H2, which changes spin, 20,000 times too fast. Its 20 activation energies are off by 7 kJ/mol (42%), which missed. In that order CCSD(T), which lacks that Ti case, is off by 6%, 16%, elevenfold, eightfold and 21%. Four more cases have no calculated rate. Nearly all the rates are of silanes and germanes, and none is of Mo, W, Ru, Rh or Ir, nor of an exchange between centres, a silylation, an addition to an oxo or a transfer of O.", "In 47 random cases with a rate, most of them small, a separate search from other random starts gave one over ten times higher in 1 (2%), by 300,000 times, and over ten times lower in 2.", "DFT refines only the potential's lowest saddle for a stage, unless that fails. "], "molecules": {"SiI2(CH3)(N(CH3)2)": {"spin": "singlet", "reacting_bonds": ["Si–C 1.85 Å, order 1.20"], "charges_e": ["Si +0.32"], "dipole_D": 2.74, "symmetry_number": 1}, "HI": {"spin": "singlet", "reacting_bonds": ["H–I 1.61 Å, order 0.99"], "dipole_D": 0.51, "symmetry_number": 1}, "SiI3N(CH3)2": {"spin": "singlet", "reacting_bonds": ["Si–I 2.41 Å, order 1.18"], "charges_e": ["Si +0.25"], "dipole_D": 2.27, "symmetry_number": 1}, "CH4": {"spin": "singlet", "reacting_bonds": ["H–C 1.10 Å, order 1.00"], "dipole_D": 0.0, "symmetry_number": 12}}, "reaction_enthalpy_at_298_K_kJ_mol": {"ωB97M-V": -59.5, "PW6B95-D3(BJ)": -70.2, "PBE0-D3(BJ)": -66.4, "r²SCAN-D4": -63.6, "CCSD(T)": -64.6, "range": "10.7 kJ/mol, 16% of their mean size", "signs": "agree"}, "of_which_zero_point_kJ_mol": 8.1, "reaction_entropy_at_298_K_J_mol_K": -13.9, "ωB97M-V_reaction_free_energy_at_1_bar_kJ_mol": {"100 °C": -53.9, "200 °C": -51.7, "300 °C": -49.2, "400 °C": -46.5}, "paths": [{"whole_spin": "singlet", "tries": 176, "path": "The lowest found. A lower one may exist.", "stages": [{"saddle_between": "the reactants' complex and the products' complex, by descents in DFT", "imaginary_mode_cm-1": "243i", "enthalpy_over_the_free_reactants_at_298_K_kJ_mol": {"ωB97M-V": 188.2, "PW6B95-D3(BJ)": 173.7, "PBE0-D3(BJ)": 170.3, "r²SCAN-D4": 175.1, "range": "17.9 kJ/mol, 10% of their mean size", "signs": "agree"}, "of_which_zero_point_kJ_mol": 8.8, "entropy_at_298_K_J_mol_K": -157.7, "parting": ["Si–C 2.28 Å, order 0.50", "H–I 2.22 Å, order 0.31"], "forming": ["Si–I 3.21 Å, order 0.35", "H–C 1.19 Å, order 0.58"], "other_bonds_between_the_two": ["Si–H 1.85 Å, order 0.19"], "charge_on_the_first_reactants_atoms_e": 0.38, "structure_Å": "C 0.00 0.00 0.00; H -0.65 -0.20 0.86; H 0.76 0.75 0.27; H 0.50 -0.94 -0.27; N -0.77 0.51 -1.13; C -1.50 1.74 -0.82; H -2.00 2.13 -1.72; H -0.80 2.51 -0.47; H -2.26 1.56 -0.04; Si -1.15 -0.41 -2.47; C -3.32 -0.72 -3.05; H -3.03 -1.00 -4.07; H -3.56 0.35 -2.96; H -4.21 -1.31 -2.75; I 0.18 -2.26 -3.12; I -0.96 1.16 -4.35; I -2.36 -2.44 -0.31; H -2.77 -1.24 -2.14"}]}], "rates": {"°C": [100, 200, 300, 400], "log10_rate_constant_cm3_per_molecule_and_s": {"ωB97M-V": [-41.0, -35.4, -31.6, -29.0], "PW6B95-D3(BJ)": [-39.0, -33.8, -30.3, -27.9], "PBE0-D3(BJ)": [-38.5, -33.4, -30.0, -27.6], "r²SCAN-D4": [-39.2, -33.9, -30.4, -28.0], "range": [2.5, 2.0, 1.6, 1.4]}, "ωB97M-V_log10_chance_per_collision": [-31.4, -25.8, -22.1, -19.5], "ωB97M-V_limited_at_300_°C_by": "a saddle", "ωB97M-V_tunnelling_factor_at_the_highest_saddle": [1.0, 1.0, 1.0, 1.0]}, "run_times": ["search over shapes, conformers and spins, with the learned potential OrbMol-v2, 4 runs (2 to 16 atoms): 7 to 31 s each on 4 vCPUs (Intel Xeon).", "ωB97X-D3(BJ) relaxations and vibrations, and single points in four functionals, in PySCF, 2 runs (13 to 16 atoms): 811 to 1,191 s each on 8 vCPUs (AMD EPYC).", "ωB97X-D3(BJ) relaxations and vibrations, and single points in four functionals, in PySCF, 2 runs (2 to 5 atoms): 11 to 15 s each on 4 vCPUs (AMD EPYC).", "search for a reaction's path, with the learned potential OrbMol-v2, 2 runs (18 atoms): 470 to 665 s each on 16 vCPUs (AMD EPYC).", "ωB97X-D3(BJ) saddle search and vibrations, and single points in four functionals, in PySCF (18 atoms): 5,776 s on 16 vCPUs (AMD EPYC).", "CCSD(T) in a triple-zeta basis, and MP2 in that and a quadruple-zeta one, in PySCF, 2 runs (13 to 16 atoms): 2,430 to 2,574 s each on 32 vCPUs (AMD EPYC, Intel Xeon).", "CCSD(T) in a triple-zeta basis, and MP2 in that and a quadruple-zeta one, in PySCF, 2 runs (2 to 5 atoms): 5 to 7 s each on 4 vCPUs (AMD EPYC)."]}